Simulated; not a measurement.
{"series": "The 180° wall on (11-20), the armchair inversion boundary, in bulk AgI that is strained across its polar axis", "what_changes": "the biaxial strain", "about": "These values are gathered from the members' own records, and the series may have further members that aren't given here. A pair of members is compared in the methods that have both. The methods disagree on it if two put it in opposite orders, each by more than any stated margin, and it's otherwise too close to tell if one is within that margin. Signs are counted likewise. A percentage is null where the mean size is within the margin. Agreement between methods doesn't show that they're right.", "quantities": [{"quantity": "the wall's energy, in mJ/m²", "methods_and_checks": ["Plane-wave PAW DFT at 0 K in the DFT code. r²SCAN+rVV10, r²SCAN and PBEsol each have their own structures, and the LDA and HSE06 are single points on the first's, scaled to their own lattices. No directly measured wall energy was found to check these against."], "members": [{"member": "−3%", "note": "In r²SCAN+rVV10: Even in the middles of the domains, atoms lie up to 0.12 Å from the perfect crystal's places, so the two walls may feel each other. The values are those of the plain join, though the search found a lower structure in at least one functional.", "r²SCAN+rVV10": -2.2, "r²SCAN": 18.3, "PBEsol": 14.5, "LDA": 5.4, "HSE06": 69.4}, {"member": "0%", "note": "The values are those of the plain join, though the search found a lower structure in at least one functional.", "r²SCAN+rVV10": 13.4, "r²SCAN": 26.4, "PBEsol": 28.1, "LDA": 22.6, "HSE06": 65.8}, {"member": "+3%", "note": "The functionals' separate relaxations may have ended in unlike forms of the wall, so part of their spread may come from the search.", "r²SCAN+rVV10": 19.4, "r²SCAN": 29.8, "PBEsol": 33.4, "LDA": 31.0, "HSE06": 64.2}], "agreement": {"margin": 2.0, "all methods": {"on_each_member's_sign": {"agree": 2, "disagree": 1}, "on_each_pair's_order": {"agree": 0, "disagree": 2, "too_close_to_tell": 1}}, "r²SCAN against r²SCAN+rVV10": {"on_each_member's_sign": {"agree": 2, "disagree": 1}, "on_each_pair's_order": {"agree": 3, "disagree": 0}, "mean_difference": 14.6, "mean_absolute_difference_as_percent_of_the_mean_size": 125.4, "mean_absolute_difference_in_changes_between_members_as_percent_of_their_mean_size": 46.8}, "PBEsol against r²SCAN+rVV10": {"on_each_member's_sign": {"agree": 2, "disagree": 1}, "on_each_pair's_order": {"agree": 3, "disagree": 0}, "mean_difference": 15.1, "mean_absolute_difference_as_percent_of_the_mean_size": 129.7, "mean_absolute_difference_in_changes_between_members_as_percent_of_their_mean_size": 12.5}, "LDA against r²SCAN+rVV10": {"on_each_member's_sign": {"agree": 2, "disagree": 1}, "on_each_pair's_order": {"agree": 3, "disagree": 0}, "mean_difference": 9.47, "mean_absolute_difference_as_percent_of_the_mean_size": 81.1, "mean_absolute_difference_in_changes_between_members_as_percent_of_their_mean_size": 18.5}, "HSE06 against r²SCAN+rVV10": {"on_each_member's_sign": {"agree": 2, "disagree": 1}, "on_each_pair's_order": {"agree": 0, "disagree": 2, "too_close_to_tell": 1}, "mean_difference": 56.3, "mean_absolute_difference_as_percent_of_the_mean_size": 482.3, "mean_absolute_difference_in_changes_between_members_as_percent_of_their_mean_size": 124.1}}}, {"quantity": "the barrier to one step of the whole wall, in mJ/m²", "methods_and_checks": ["Plane-wave PAW DFT at 0 K in the DFT code. r²SCAN+rVV10, r²SCAN and PBEsol each have their own structures, and the LDA and HSE06 are single points on the first's, scaled to their own lattices. These barriers are for a periodic cell, and none has been checked against a measurement. In AlN eight defects' effects on one changed by 100% of their mean size, on average, in a cell of twice the area."], "members": [{"member": "−3%", "note": "In r²SCAN+rVV10: Even in the middles of the domains, atoms lie up to 0.12 Å from the perfect crystal's places, so the two walls may feel each other. The values are those of the plain join, though the search found a lower structure in at least one functional. In r²SCAN+rVV10: The band passes a form that lies at least 32 meV below both its ends (18% of its height), which the values leave out. In PBEsol: The band passes a form that lies at least 50 meV below both its ends (20% of its height), which the values leave out. A barrier is its band's top over that join, and the images can step over a well. ", "r²SCAN+rVV10": 37.2, "r²SCAN": 42.2, "PBEsol": 52.7, "LDA": 58.8, "HSE06": 50.5}, {"member": "0%", "note": "The values are those of the plain join, though the search found a lower structure in at least one functional. A barrier is its band's top over that join, and the images can step over a well. ", "r²SCAN+rVV10": 37.5, "r²SCAN": 33.4, "PBEsol": 45.1, "LDA": 57.8, "HSE06": 27.9}, {"member": "+3%", "note": "The functionals' separate relaxations may have ended in unlike forms of the wall, so part of their spread may come from the search.", "r²SCAN+rVV10": 27.0, "r²SCAN": 18.8, "PBEsol": 31.0, "LDA": 43.3, "HSE06": 10.2}], "agreement": {"margin": 2.0, "all methods": {"on_each_member's_sign": {"agree": 3, "disagree": 0}, "on_each_pair's_order": {"agree": 2, "disagree": 0, "too_close_to_tell": 1}}, "r²SCAN against r²SCAN+rVV10": {"on_each_member's_sign": {"agree": 3, "disagree": 0}, "on_each_pair's_order": {"agree": 2, "disagree": 0, "too_close_to_tell": 1}, "mean_difference": -2.43, "mean_absolute_difference_as_percent_of_the_mean_size": 17.0, "mean_absolute_difference_in_changes_between_members_as_percent_of_their_mean_size": 125.7}, "PBEsol against r²SCAN+rVV10": {"on_each_member's_sign": {"agree": 3, "disagree": 0}, "on_each_pair's_order": {"agree": 2, "disagree": 0, "too_close_to_tell": 1}, "mean_difference": 9.03, "mean_absolute_difference_as_percent_of_the_mean_size": 26.6, "mean_absolute_difference_in_changes_between_members_as_percent_of_their_mean_size": 109.5}, "LDA against r²SCAN+rVV10": {"on_each_member's_sign": {"agree": 3, "disagree": 0}, "on_each_pair's_order": {"agree": 2, "disagree": 0, "too_close_to_tell": 1}, "mean_difference": 19.4, "mean_absolute_difference_as_percent_of_the_mean_size": 57.2, "mean_absolute_difference_in_changes_between_members_as_percent_of_their_mean_size": 50.5}, "HSE06 against r²SCAN+rVV10": {"on_each_member's_sign": {"agree": 3, "disagree": 0}, "on_each_pair's_order": {"agree": 2, "disagree": 0, "too_close_to_tell": 1}, "mean_difference": -4.37, "mean_absolute_difference_as_percent_of_the_mean_size": 39.0, "mean_absolute_difference_in_changes_between_members_as_percent_of_their_mean_size": 286.7}}}]}